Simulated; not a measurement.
{"property": "ideal shear strength", "host": "Mo5Si3", "host_structure": "W5Si3-type", "load": "shear on (0 1 0) along [0 0 1]", "series": ["Ideal strengths of W5Si3-type Mo5Si3", "The ideal strength of W5Si3-type crystals in shear on (0 1 0) along [0 0 1]"], "definition": "The crystal's (0 1 0) planes, whose normal is z, are sheared evenly towards [0 0 1], which is x, with its atoms and the other five stresses relaxed. The ideal strength is the first peak of the true stress against the engineering strain, along a path that keeps the cell's periodicity and the symmetry that the load leaves. It is an upper bound for a crystal with no defects, and real ones usually fail far below it.", "method": "r²SCAN, PBEsol and RPBE each relaxed the crystal and followed its own path, in VASP 6.6.1 (a patched build), in a cell of 16 atoms with 375 k-points and Methfessel–Paxton smearing of 0.2 eV. All values are from plane waves to 600 eV and the PAW datasets Mo_sv_GW and Si. Stresses were corrected for the basis's Pulay stress. An optimiser of ours relaxed whatever the load's symmetry leaves free, until what was left should change the stress by about 1% or 0.02 GPa, though a point, even the peak, can be some 6% high where the crystal is about to give way. The highest point was then nudged, within that symmetry, and relaxed again more tightly. A fall of under 2% or 0.12 GPa isn't counted as a peak. The peak is the highest calculated point, so its strain can be off by half a step, and its stress can be about 2% low. The runs had no spin, and at the highest stress a start from parallel moments found no lower state. r²SCAN's path was tested near its highest stress, and further back if it was unstable there. The test took the phonons by finite displacements (Phonopy), at Γ alone, and long waves in every direction from the elastic constants under that stress. It misses instabilities at other wavevectors, and any that has healed by that strain. Wavevectors are in the conventional cell's reciprocal vectors. There is no spin–orbit coupling, zero-point motion or temperature.", "known_errors": "On the cases calculated so far, the main method missed its check against published measurements, most of them taken from abstracts or at second hand: a crystal's lowest limit in shear differed from the stress at an indenter's first pop-in by 38% (1.9 GPa) at the median of 22 crystals, and was the higher in 12, and the order was right in 83% of the pairs whose measurements differ by over 30%. In a sample of cases, a finer k-mesh with less smearing moved most peaks by under 1%, but several metals' by up to 7%. Where a curve pauses, the mesh can also decide whether that pause counts as the first peak, and so change the value severalfold. Single points in a second code, our DFT code, on the same structures gave most peak stresses within 2%, and all over 1 GPa within 6%. A metal's first slope is less certain than its peak. ", "peak_stress_GPa": {"r2SCAN": 17.3, "PBEsol": 16.8, "RPBE": 15.5}, "agreement": "The methods span 1.8 GPa, or 11% of their mean size.", "strain_at_the_peak_percent": {"r2SCAN": 24.5, "PBEsol": 24.5, "RPBE": 24.5}, "how_the_path_ends": {"r2SCAN, PBEsol and RPBE": "The stress passes through a smooth peak."}, "earlier_instability": "In r²SCAN no tested phonon or long wave is clearly unstable at a strain of 21.0%, where the stress is 98% of its highest.", "peak_stress_over_modulus_under_this_load_r2SCAN": 0.151, "unstrained_crystal": {"space_group": "I4/mcm (140)", "conventional_cell_to_which_the_indices_refer": {"r2SCAN": {"a_ang": 9.641, "c_ang": 4.894}, "PBEsol": {"a_ang": 9.608, "c_ang": 4.872}, "RPBE": {"a_ang": 9.722, "c_ang": 4.941}}, "modulus_under_this_load_from_the_elastic_constants_r2SCAN_GPa": 115, "the_same_from_a_parabola_through_the_path's_first_three_points_r2SCAN_GPa": 115, "structure_r2SCAN": {"cell_ang": [[2.447, -4.821, 4.821], [2.447, 4.821, -4.821], [-2.447, 4.821, 4.821]], "atoms_ang": ["Mo 1.224 0.000 4.821", "Mo 1.224 4.821 0.000", "Mo 0.000 0.741 2.160", "Mo 2.447 4.079 2.661", "Mo 0.000 7.482 0.741", "Mo 2.447 -2.661 4.079", "Mo 2.447 -0.741 2.160", "Mo 0.000 5.562 2.661", "Mo 2.447 2.160 0.741", "Mo 0.000 2.661 4.079", "Si 1.224 0.000 0.000", "Si 3.671 0.000 0.000", "Si 0.000 1.612 6.433", "Si 2.447 3.209 -1.612", "Si 0.000 3.209 1.612", "Si 2.447 1.612 3.209"]}}, "path_r2SCAN": {"columns": ["strain_percent", "stress_GPa", "energy_meV_per_atom", "volume_change_percent", "strain_along_z_percent", "the_Mo–Si_bond_that_stretches_most_ang"], "rows": ["0.0 | 0.0 | 0.0 | 0.0 | 0.0 | 2.801", "1.4 | 1.61 | 1.0 | 0.0 | 0.0 | 2.82", "3.5 | 3.99 | 6.2 | 0.1 | 0.0 | 2.849", "7.0 | 7.78 | 24.5 | 0.2 | 0.2 | 2.903", "10.5 | 11.2 | 54.0 | 0.5 | 0.4 | 2.963", "14.0 | 14.0 | 92.9 | 0.8 | 0.6 | 3.035", "17.5 | 16.0 | 138.9 | 1.2 | 0.8 | 3.129", "21.0 | 17.0 | 188.9 | 1.7 | 1.0 | 3.241", "24.5 | 17.3 | 240.9 | 2.2 | 1.4 | 3.352", "28.0 | 17.0 | 293.4 | 2.7 | 2.0 | 3.46", "31.5 | 14.9 | 343.1 | 3.0 | 3.0 | 3.648"]}, "tests_of_stability_r2SCAN": {"columns": ["strain_percent", "lowest_phonon", "stiffness_of_the_softest_long_wave_GPa"], "rows": ["21.0 | 2.79 THz at Γ | 11.8"]}, "path_PBEsol_strain_percent_and_stress_GPa": "0.0 0.0; 1.4 1.59; 3.5 3.94; 7.0 7.68; 10.5 11.1; 14.0 13.9; 17.5 15.8; 21.0 16.7; 24.5 16.8; 28.0 16.5; 31.5 14.0", "path_RPBE_strain_percent_and_stress_GPa": "0.0 0.0; 1.4 1.44; 3.5 3.58; 7.0 6.98; 10.5 10.0; 14.0 12.6; 17.5 14.3; 21.0 15.2; 24.5 15.5; 28.0 15.3; 31.5 13.2", "at_the_highest_stress_r2SCAN": {"space_group": "C2/c (15)", "stresses_xx_yy_zz_yz_xz_xy_GPa_tension_positive": [-0.01, -0.01, 0.01, 0.0, 17.3, 0.0], "bonds_in_the_cell_with_their_lengths_unstrained_and_here_ang": ["4 Mo–Si: 2.80 to 3.35", "2 Mo–Mo: 2.86 to 3.29", "4 Mo–Si: 2.59 to 2.91", "4 Mo–Mo: 3.02 to 3.31", "8 Mo–Si: 2.59 to 2.73", "4 Mo–Si: 2.53 to 2.62", "4 Mo–Mo: 3.02 to 3.09", "12 more sets", "4 Mo–Si: 2.59 to 2.45", "4 Mo–Mo: 3.02 to 2.78", "4 Mo–Si: 2.80 to 2.57"], "new_neighbours_ang": ["2 Si–Si: 2.82"], "structure": {"cell_ang": [[3.678, -4.759, 4.889], [1.316, 4.759, -4.889], [-1.316, 4.759, 4.889]], "atoms_ang": ["Mo 2.430 0.013 4.889", "Mo 1.249 4.746 0.000", "Mo 0.522 0.602 2.246", "Mo 3.156 4.157 2.644", "Mo 0.127 7.381 0.907", "Mo 3.552 -2.622 3.982", "Mo 3.019 -0.602 2.246", "Mo 0.659 5.361 2.644", "Mo 2.624 2.137 0.907", "Mo 1.055 2.622 3.982", "Si 1.249 -0.038 0.000", "Si 3.746 0.038 0.000", "Si 1.378 1.724 6.428", "Si 2.300 3.035 -1.538", "Si 0.197 3.035 1.538", "Si 3.481 1.724 3.351"]}}, "run_times": ["r²SCAN relaxation of the crystal, in VASP (16 atoms): 2,034 s on 32 vCPUs (AMD EPYC).", "r²SCAN relaxations along the path, in VASP, 6 runs (16 atoms): 1,252 to 2,239 s each on 32 vCPUs (AMD EPYC, Intel Xeon).", "r²SCAN single point at the peak, and a trial of moments, in VASP (16 atoms): 1,985 s on 32 vCPUs (AMD EPYC).", "r²SCAN phonons and stiffness of the unstrained crystal, in VASP (32 atoms): 9,907 s on 32 vCPUs (AMD EPYC).", "r²SCAN phonons and stiffness of the strained crystal, in VASP (16 atoms): 13,687 s on 32 vCPUs (Intel Xeon).", "PBEsol relaxation of the crystal, in VASP (16 atoms): 328 s on 32 vCPUs (Intel Xeon).", "PBEsol relaxations along the path, in VASP, 4 runs (16 atoms): 1,234 to 1,671 s each on 32 vCPUs (AMD EPYC).", "RPBE relaxation of the crystal, in VASP (16 atoms): 290 s on 32 vCPUs (AMD EPYC).", "RPBE relaxations along the path, in VASP, 3 runs (16 atoms): 1,318 to 1,841 s each on 32 vCPUs (AMD EPYC, Intel Xeon)."]}